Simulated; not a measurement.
{"material": "F-43m GaSb(110) on P4₂/nmc ZrO₂(100)", "family": "junctions of semiconductors and insulators", "design": {"substrate": "ZrO2 P4_2/nmc", "film": "GaSb", "fit": 1}, "method": "One abrupt interface between two stoichiometric slabs in vacuum, at 0 K, with the film strained to the substrate. Each crystal was relaxed beforehand in r²SCAN+rVV10 in VASP. The learned potential PET-MAD ranked its faces and endings, and with D3 chose the arrangement, and but for a ferromagnet set the film's thinning and inner displacements and each slab's far face, which DFT holds as they are. r²SCAN+rVV10 in our DFT code (PAW, 480 eV, dipole correction) relaxed up to 6 Å on each side of the interface, and the same atoms of each slab alone, for up to three pairs of endings. The values are those of the pair with the highest work of separation less what its two cuts cost in the potential. Band edges are those of the unstrained bulk crystals in HSE06, plus any spin–orbit shift from r²SCAN in VASP, lined up by the atoms' potentials in each slab's middle, and followed to the interface along any field there.", "check_against_measurements": {"summary": "The valence offsets were compared with published measurements on 103 pairs, whatever face was measured, and the conduction offsets on 40, many of them derived from measured gaps. They were 0.91 and 0.93 eV off (root mean square). Half of the valence offsets were within 0.38 eV, but 19 missed by over 1 eV, and the worst by 3.9 eV. Sorted afterwards, those with a face that is said to be made neutral by a partly filled plane, or with a warning of a field, did no better than predicting no change, and those with a gap of over 6 eV were about 1.2 eV off. The work and the dipole are unchecked. About a fifth of the library was added after this comparison: most of its magnets, ordered alloys and semimetals, every crystal of over 24 atoms, and those with Pr, Nd or a noble gas.", "properties": {"valence offset": {"bar": "missed, with a mean error in a change of 0.92 eV, against a bar of 0.35 and 1.76 for predicting no change", "least_change_taken_as_resolved": "0.95 eV"}, "conduction offset": {"bar": "missed, with a mean error in a change of 0.70 eV, against a bar of 0.35 and 1.42 for predicting no change", "least_change_taken_as_resolved": "0.95 eV"}}}, "warnings": ["Nothing tests whether the two crystals would react, or whether this interface could be grown. Other faces, endings or oxygen contents can give very different values."], "caution": "Some of these results are doubtful; see the notes after them.", "substrate": {"formula": "ZrO2", "space_group": "P4_2/nmc", "lattice_lengths_A": [3.596, 3.596, 5.201], "face": "(100)", "cells_in_the_ending": 1, "outer_planes_before_relaxing": "ZrO₂, ZrO₂ at 1.8 Å", "hse06_gap_eV": 5.69, "spin_orbit_coupling_included": true, "bare_ionisation_energy_eV": 7.11, "bare_electron_affinity_eV": 1.42}, "film": {"formula": "GaSb", "space_group": "F-43m", "lattice_lengths_A": [6.11, 6.11, 6.11], "face": "(110)", "cells_in_the_ending": 1, "outer_planes_before_relaxing": "GaSb, GaSb at 2.2 Å", "hse06_gap_eV": 0.61, "spin_orbit_coupling_included": true, "bare_ionisation_energy_eV": 4.65, "bare_electron_affinity_eV": 4.04}, "fit": "2 cells of GaSb(110) on 3 of ZrO₂(100), with [001] along [011], in 56.1 Å² and 143 atoms; the film is strained by +4.3% and +1.9% in the plane and −1.5% along its normal", "values": {"valence_offset_eV": 3.88, "conduction_offset_eV": -1.2, "work_of_separation_J_per_m2": 0.79, "shortest_distance_across_A": 1.82, "interface_dipole_eV": 1.42, "alignment": "straddling (type I), with the lower conduction edge in GaSb and the higher valence edge in GaSb"}, "standard_errors": {}, "definitions": {"valence_offset_eV": "The film's valence edge less the substrate's.", "conduction_offset_eV": "The film's conduction edge less the substrate's.", "work_of_separation_J_per_m2": "The energy to part the interface into two relaxed slabs, with the film still strained.", "shortest_distance_across_A": "The shortest distance between an atom of the substrate and one of the film.", "interface_dipole_eV": "How far joining raises the film's levels against the substrate's, from where a common vacuum level puts them."}, "search": ["the learned potential PET-MAD, with D3's dispersion, relaxed 32 placings, and has a work of separation of 0.83 J/m² for this one", "ZrO₂ ends, before relaxing and in one cell of its face, in ZrO₂, ZrO₂ at 1.8 Å", "GaSb ends, before relaxing and in one cell of its face, in GaSb, GaSb at 2.2 Å"], "other_endings": [], "bonding": "shortest distance across 1.82 Å (Ga–O, the film's atom first); contacts within 1.17 times their covalent radii and 0.7 Å of both atoms' shortest: Ga–O 1.8 per nm² at 1.82 Å, Sb–Zr 3.6 per nm² at 3.20–3.25 Å", "structure": {"cell_A": [[3.596, 5.201, 0.0], [-7.192, 5.201, 0.0], [0.0, 0.0, 56.0]], "symbols": "Zr O O Zr O O Zr O O Zr O O Zr O O Zr O O Zr O O Zr O O Zr O O Zr O O Zr O O Zr O O Zr O O Zr O O Zr O O Zr O O Zr O O Zr O O Zr O O Zr O O Zr O O Zr O O Zr O O Zr O O Zr O O Zr O O Zr O O Zr O O Zr O O Zr O O Zr O O Zr O O Zr O O Ga Sb Ga Sb Ga Sb Ga Sb Ga Sb Ga Sb Ga Sb Ga Sb Ga Sb Ga Sb Ga Sb Ga Sb Ga Sb Ga Sb Ga Sb Ga Sb Ga Sb Ga Sb Ga Sb Ga Sb Ga Sb Ga Sb", "substrate_atoms": 99, "positions_from_the_learned_potential_A": [[-3.6, 7.31, 7.1], [-1.8, 6.18, 6.76], [-1.8, 8.63, 6.82], [-1.8, 4.76, 8.37], [-3.59, 5.95, 8.62], [-3.6, 8.59, 8.66], [-3.59, 7.75, 10.59], [-1.8, 6.8, 10.59], [-5.4, 4.19, 10.43], [-1.8, 5.2, 12.27], [-3.6, 6.24, 12.27], [-3.6, 8.84, 12.27], [-3.6, 7.8, 14.07], [-1.8, 6.76, 14.07], [-5.39, 4.16, 14.07], [-1.8, 5.2, 15.87], [-3.6, 6.24, 15.87], [-3.6, 8.84, 15.87], [-3.6, 7.8, 17.67], [-1.8, 6.76, 17.67], [-5.39, 4.16, 17.67], [-1.8, 5.2, 19.47], [-3.6, 6.24, 19.47], [-3.6, 8.84, 19.47], [-3.66, 7.76, 21.19], [-1.8, 6.73, 21.34], [-5.22, 4.18, 21.32], [-1.81, 5.23, 22.93], [-3.71, 6.24, 22.97], [-3.55, 8.82, 22.96], [-3.63, 7.53, 24.62], [-1.86, 6.19, 24.8], [-1.93, 8.76, 24.84], [-0.0, 2.11, 7.1], [-5.39, 6.18, 6.76], [1.8, 3.43, 6.82], [-5.39, 4.76, 8.37], [0.0, 0.75, 8.62], [-0.0, 3.39, 8.66], [0.0, 2.55, 10.59], [-5.39, 6.8, 10.59], [1.8, 4.19, 10.43], [-5.39, 5.2, 12.27], [0.0, 1.04, 12.27], [0.0, 3.64, 12.27], [0.0, 2.6, 14.07], [-5.39, 6.76, 14.07], [1.8, 4.16, 14.07], [-5.39, 5.2, 15.87], [0.0, 1.04, 15.87], [0.0, 3.64, 15.87], [0.0, 2.6, 17.67], [-5.39, 6.76, 17.67], [1.8, 4.16, 17.67], [-5.39, 5.2, 19.47], [0.0, 1.04, 19.47], [0.0, 3.64, 19.47], [-0.0, 2.6, 21.23], [-5.42, 6.84, 21.06], [1.7, 4.19, 21.34], [-5.37, 4.87, 23.31], [0.12, 0.98, 23.02], [-0.29, 3.61, 23.17], [0.18, 2.35, 24.67], [-5.39, 6.34, 24.92], [1.88, 3.72, 24.7], [-0.0, 7.31, 7.1], [1.8, 6.18, 6.76], [-1.8, 3.43, 6.82], [1.8, 4.76, 8.37], [0.0, 5.95, 8.62], [-3.6, 3.39, 8.66], [0.0, 7.75, 10.59], [-1.8, 1.6, 10.59], [-1.8, 4.19, 10.43], [1.8, 5.2, 12.27], [0.0, 6.24, 12.27], [-3.6, 3.64, 12.27], [-3.6, 2.6, 14.07], [-1.8, 1.56, 14.07], [-1.8, 4.16, 14.07], [1.8, 5.2, 15.87], [0.0, 6.24, 15.87], [-3.6, 3.64, 15.87], [-3.6, 2.6, 17.67], [-1.8, 1.56, 17.67], [-1.8, 4.16, 17.67], [1.8, 5.2, 19.47], [0.0, 6.24, 19.47], [-3.6, 3.64, 19.47], [-3.55, 2.61, 21.25], [-1.77, 1.57, 21.25], [-1.86, 4.12, 21.2], [1.88, 5.16, 23.2], [0.04, 6.17, 22.99], [-3.41, 3.64, 23.27], [-0.18, 7.47, 24.83], [-1.71, 1.54, 24.76], [-3.38, 2.98, 26.54], [1.02, 1.6, 48.49], [-3.64, 6.53, 49.24], [-2.85, 7.71, 46.97], [3.43, 5.07, 46.88], [-2.83, 3.83, 44.77], [-3.73, 6.41, 44.78], [-2.84, 7.73, 42.64], [-0.15, 7.69, 42.64], [-2.84, 3.83, 40.51], [-3.74, 6.39, 40.51], [-2.84, 7.73, 38.39], [-0.15, 7.69, 38.39], [-2.84, 3.83, 36.26], [-3.74, 6.39, 36.26], [-2.84, 7.73, 34.13], [-0.15, 7.69, 34.13], [-2.81, 3.83, 32.03], [-3.74, 6.4, 32.01], [-2.8, 7.71, 29.86], [-0.14, 7.71, 29.95], [-2.8, 3.96, 27.95], [-3.68, 6.53, 27.7], [-2.58, 4.2, 48.49], [-0.04, 3.93, 49.24], [0.74, 5.11, 46.97], [-0.16, 7.67, 46.88], [0.76, 1.23, 44.77], [-0.13, 3.81, 44.78], [0.76, 5.13, 42.64], [3.45, 5.09, 42.64], [0.76, 1.22, 40.51], [-0.15, 3.79, 40.51], [0.76, 5.13, 38.39], [3.45, 5.09, 38.39], [0.76, 1.22, 36.26], [-0.15, 3.79, 36.26], [0.76, 5.13, 34.13], [3.45, 5.09, 34.13], [0.76, 1.24, 32.0], [-0.13, 3.82, 31.96], [0.75, 5.15, 29.76], [3.43, 5.05, 29.91], [0.97, 1.57, 28.29], [-0.16, 3.86, 27.57]], "relaxed_positions_A": [[-3.6, 7.31, 7.1], [-1.8, 6.18, 6.76], [-1.8, 8.63, 6.82], [-1.8, 4.76, 8.37], [-3.59, 5.95, 8.62], [-3.6, 8.59, 8.66], [-3.59, 7.75, 10.59], [-1.8, 6.8, 10.59], [-5.4, 4.19, 10.43], [-1.8, 5.2, 12.27], [-3.6, 6.24, 12.27], [-3.6, 8.84, 12.27], [-3.6, 7.8, 14.07], [-1.8, 6.76, 14.07], [-5.39, 4.16, 14.07], [-1.8, 5.2, 15.87], [-3.6, 6.24, 15.87], [-3.6, 8.84, 15.87], [-3.6, 7.8, 17.67], [-1.8, 6.76, 17.67], [-5.39, 4.16, 17.67], [-1.8, 5.2, 19.47], [-3.6, 6.24, 19.47], [-3.6, 8.84, 19.47], [-3.66, 7.77, 21.21], [-1.81, 6.74, 21.32], [-5.23, 4.18, 21.32], [-1.82, 5.24, 22.93], [-3.71, 6.25, 22.96], [-3.55, 8.84, 22.97], [-3.62, 7.54, 24.64], [-1.87, 6.2, 24.79], [-1.92, 8.76, 24.84], [-0.0, 2.11, 7.1], [-5.39, 6.18, 6.76], [1.8, 3.43, 6.82], [-5.39, 4.76, 8.37], [0.0, 0.75, 8.62], [-0.0, 3.39, 8.66], [0.0, 2.55, 10.59], [-5.39, 6.8, 10.59], [1.8, 4.19, 10.43], [-5.39, 5.2, 12.27], [0.0, 1.04, 12.27], [0.0, 3.64, 12.27], [0.0, 2.6, 14.07], [-5.39, 6.76, 14.07], [1.8, 4.16, 14.07], [-5.39, 5.2, 15.87], [0.0, 1.04, 15.87], [0.0, 3.64, 15.87], [0.0, 2.6, 17.67], [-5.39, 6.76, 17.67], [1.8, 4.16, 17.67], [-5.39, 5.2, 19.47], [0.0, 1.04, 19.47], [0.0, 3.64, 19.47], [-0.0, 2.6, 21.24], [-5.42, 6.84, 21.06], [1.72, 4.19, 21.34], [-5.37, 4.89, 23.32], [0.13, 0.99, 23.0], [-0.29, 3.62, 23.17], [0.19, 2.36, 24.68], [-5.4, 6.34, 24.92], [1.87, 3.72, 24.7], [-0.0, 7.31, 7.1], [1.8, 6.18, 6.76], [-1.8, 3.43, 6.82], [1.8, 4.76, 8.37], [0.0, 5.95, 8.62], [-3.6, 3.39, 8.66], [0.0, 7.75, 10.59], [-1.8, 1.6, 10.59], [-1.8, 4.19, 10.43], [1.8, 5.2, 12.27], [0.0, 6.24, 12.27], [-3.6, 3.64, 12.27], [-3.6, 2.6, 14.07], [-1.8, 1.56, 14.07], [-1.8, 4.16, 14.07], [1.8, 5.2, 15.87], [0.0, 6.24, 15.87], [-3.6, 3.64, 15.87], [-3.6, 2.6, 17.67], [-1.8, 1.56, 17.67], [-1.8, 4.16, 17.67], [1.8, 5.2, 19.47], [0.0, 6.24, 19.47], [-3.6, 3.64, 19.47], [-3.55, 2.61, 21.28], [-1.77, 1.57, 21.24], [-1.86, 4.12, 21.2], [1.88, 5.16, 23.2], [0.04, 6.18, 22.97], [-3.41, 3.65, 23.27], [-0.17, 7.47, 24.85], [-1.71, 1.53, 24.74], [-3.38, 2.95, 26.55], [1.03, 1.58, 48.49], [-3.62, 6.52, 49.24], [-2.84, 7.7, 46.98], [3.45, 5.06, 46.89], [-2.82, 3.82, 44.77], [-3.72, 6.4, 44.79], [-2.82, 7.71, 42.65], [-0.13, 7.68, 42.65], [-2.82, 3.81, 40.52], [-3.73, 6.38, 40.52], [-2.82, 7.71, 38.39], [-0.13, 7.68, 38.39], [-2.82, 3.81, 36.26], [-3.73, 6.38, 36.26], [-2.82, 7.71, 34.14], [-0.13, 7.68, 34.14], [-2.81, 3.81, 32.04], [-3.73, 6.37, 32.01], [-2.8, 7.69, 29.88], [-0.14, 7.69, 29.95], [-2.78, 3.93, 27.96], [-3.64, 6.51, 27.67], [-2.57, 4.18, 48.49], [-0.03, 3.92, 49.24], [0.76, 5.1, 46.98], [-0.15, 7.66, 46.89], [0.78, 1.22, 44.77], [-0.12, 3.79, 44.79], [0.77, 5.11, 42.65], [3.46, 5.08, 42.65], [0.77, 1.21, 40.52], [-0.13, 3.78, 40.52], [0.77, 5.11, 38.39], [3.46, 5.08, 38.39], [0.77, 1.21, 36.26], [-0.13, 3.78, 36.26], [0.77, 5.11, 34.14], [3.46, 5.08, 34.14], [0.77, 1.24, 32.02], [-0.12, 3.8, 31.96], [0.77, 5.13, 29.78], [3.45, 5.03, 29.91], [1.01, 1.52, 28.3], [-0.14, 3.81, 27.57]], "largest_force_eV_per_A": 0.053}, "notes_on_the_results": {"known_limit": "The crystals have begun to react or mix, which the values include, where atoms have lost at least half of their shortest bonds to their own crystal and are bonded to the other: 1 O of ZrO₂ (from Zr to Ga). Our DFT code often warns that a k-mesh, which is shifted off Γ, lacks the crystal's symmetry. For 107 bulk crystals with that warning, the HSE06 gaps were within 0.1 eV of VASP's. Its effect on the slabs is untested.", "warnings": ["The interface has rearranged, moving an atom of O in ZrO₂ by 2.6 Å. The work includes that, and another search could end elsewhere."]}, "run_times": ["structure search with the learned potential PET-MAD and D3 (143 atoms): 360 s on 16 vCPUs (AMD EPYC).", "r²SCAN+rVV10 potentials and edges of a bulk crystal in our DFT code, 2 runs (2 to 6 atoms): 4 s each on 16 vCPUs (AMD EPYC).", "HSE06 band edges of a bulk crystal in our DFT code, 2 runs (2 to 6 atoms): 6 to 8 s each on 16 vCPUs (AMD EPYC).", "r²SCAN+rVV10 relaxation of a slab in our DFT code, 3 runs (44 to 143 atoms): 59 to 590 s each on 16 vCPUs (AMD EPYC).", "r²SCAN+rVV10 single point of a slab in our DFT code, 3 runs (44 to 143 atoms): 36 to 261 s each on 16 vCPUs (AMD EPYC, Intel Xeon)."]}